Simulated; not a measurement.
{"formula": "BaPtGa4", "space_group": "Pmma", "property": "Bader charges", "method": {"name": "r²SCAN, with Bader's analysis of the density", "program": "our DFT code", "known_error": "In our tests on over 100 crystals, our DFT code's and VASP's mean charges of an element differed by 0.01 e in the median, and by about 0.3 e at most, in perchlorates, where our DFT code's match a calculation with all the electrons."}, "notes": ["Sites are numbered by element in the order of the structure's list, and are given only where an element's atoms differ by 0.05 e or more.", "A Bader charge is not an oxidation state: in a salt it's usually smaller, and in an alloy it also counts how the atoms share the space.", "Our own script averages the atoms' charges, and gives any maximum of the density on a bond between two like atoms of a non-metal or metalloid to those atoms.", "Electrons between the atoms, as in an electride, count as an atom's unless the density has a maximum there.", "The values leave out spin–orbit coupling."], "structure": {"cell": {"a": 7.887, "b": 4.145, "c": 7.961}, "sites": [["Ba", "2e", 0.25, 0, 0.401], ["Pt", "2e", 0.25, 0, 0.8281], ["Ga", "2a", 0, 0, 0], ["Ga", "2f", 0.25, 0.5, 0.0639], ["Ga", "4j", 0.0638, 0.5, 0.7344]], "relaxed_in": "r²SCAN", "starting_structure": "a guess, made by putting other elements into a known structure and scaling its cell"}, "values": {"mean_charges_e": {"Ba": 1.22, "Pt": -1.43, "Ga": 0.05}, "charges_of_unlike_sites_e": {"Ga1": 0.38, "Ga2": -0.06, "Ga3": -0.06}, "mean_basin_volumes_Å3": {"Ba": 27.4, "Pt": 23.9, "Ga": 19.7}}, "ground_state": {"method": "r²SCAN", "program": "our DFT code", "energy_above_hull_meV_per_atom": 94, "magnetic_order": "none"}, "run_times": {"this_property": ["Our DFT code, r²SCAN single point with Bader charges (12 atoms, 350 k-points): 17 s on 16 vCPUs (AMD EPYC)."]}}